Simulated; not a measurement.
{"material": "P6₃mc CdS(10-10) on R-3 CrGeTe₃(0001)", "family": "junctions of semiconductors and insulators", "design": {"substrate": "CrGeTe3", "film": "CdS", "fit": 1}, "method": "One abrupt interface between two stoichiometric slabs in vacuum, at 0 K, with the film strained to the substrate. Indices are on the axes of each space group's standard setting. Each crystal was relaxed beforehand in r²SCAN+rVV10 in VASP. The learned potential PET-MAD ranked its faces and endings, and with D3 chose the arrangement, and but for magnetic metals and some other magnets set the film's thinning and inner displacements and each slab's far face, which DFT holds as they are. r²SCAN+rVV10 in our DFT code (PAW, 480 eV, dipole correction) relaxed up to 6 Å on each side of the interface, and the same atoms of each slab alone, for up to three pairs of endings. The values are those of the pair with the highest work of separation less the cost of its two cuts, which is the potential's less what the bare slabs gain in DFT. Band edges are those of the unstrained bulk crystals in HSE06, plus any spin–orbit shift, lined up by the atoms' potentials in each slab's middle, and followed to the interface along any field there. The spin–orbit shifts of CrGeTe₃ are HSE06's own, on that build. They're how far the whole zone's edges move, against the mean potential, when the coupling is turned on. The spin–orbit shifts of CdS are from r²SCAN in VASP.", "check_against_measurements": {"summary": "The valence offsets were compared with published measurements on 103 pairs, whatever face was measured, and the conduction offsets on 40, many of them derived from measured gaps. They were 0.91 and 0.93 eV off (root mean square). Half of the valence offsets were within 0.38 eV, but 19 missed by over 1 eV, and the worst by 3.9 eV. Sorted afterwards, those with a face that is said to be made neutral by a partly filled plane, or with a warning of a field, did no better than predicting no change, and those with a gap of over 6 eV were about 1.2 eV off. The work and the dipole are unchecked. About a fifth of the library was added after this comparison: most of its magnets, ordered alloys and semimetals, every crystal of over 24 atoms, and those with Pr, Nd or a noble gas.", "properties": {"valence offset": {"bar": "missed, with a mean error in a change of 0.92 eV, against a bar of 0.35 and 1.76 for predicting no change", "least_change_taken_as_resolved": "0.95 eV"}, "conduction offset": {"bar": "missed, with a mean error in a change of 0.70 eV, against a bar of 0.35 and 1.42 for predicting no change", "least_change_taken_as_resolved": "0.95 eV"}}}, "known_limit": "Our DFT code often warns that a k-mesh, which is shifted off Γ, lacks the crystal's symmetry. For 107 bulk crystals with that warning, the HSE06 gaps were within 0.1 eV of VASP's. Its effect on the slabs is untested.", "warnings": ["HSE06 can miss a magnet's gap by over 1 eV. It makes those of iron(III)'s and chromium(III)'s oxides too wide, and those of manganese(II)'s compounds too narrow.", "Nothing tests how far the two crystals would react in time, or whether this interface could be grown. Other faces, endings or oxygen contents can give very different values."], "caution": "Some of these results are doubtful; see the notes after them.", "substrate": {"formula": "CrGeTe3", "space_group": "R-3", "lattice_lengths_A": [6.875, 6.875, 20.793], "face": "(0001)", "cells_in_the_ending": 1, "outer_planes_before_relaxing": "Te₃, Ge at 0.5 Å, Cr₂ at 1.7 Å, Ge at 2.9 Å", "on_the_relaxed_bare_face": "each element's outermost atom lies at a depth of 0.0 Å for Te, 0.5 Å for Ge and 1.7 Å for Cr", "hse06_gap_eV": 0.55, "r2scan_rvv10_gap_without_spin_orbit_coupling_eV": 0.65, "spin_orbit_coupling_included": true, "bare_ionisation_energy_eV": 5.11, "bare_electron_affinity_eV": 4.56}, "film": {"formula": "CdS", "space_group": "P6_3mc", "lattice_lengths_A": [4.149, 4.149, 6.761], "face": "(10-10)", "cells_in_the_ending": 1, "outer_planes_before_relaxing": "CdS, CdS at 1.2 Å", "on_the_relaxed_bare_face": "each element's outermost atom lies at a depth of 0.0 Å for S and 0.8 Å for Cd", "note": "The lattice lengths are the unstrained crystal's, and the bare levels the strained film's.", "hse06_gap_eV": 2.19, "r2scan_rvv10_gap_without_spin_orbit_coupling_eV": 1.59, "spin_orbit_coupling_included": true, "bare_ionisation_energy_eV": 6.76, "bare_electron_affinity_eV": 4.57}, "fit": "3 cells of CdS(10-10) on 2 of CrGeTe₃(0001), with [0001] along [2-1-10], in 81.9 Å² and 152 atoms; the film is strained by +1.7% and −4.3% in the plane and +1.7% along its normal", "values": {"valence_offset_eV": -0.87, "conduction_offset_eV": 0.76, "work_of_separation_J_per_m2": 0.35, "shortest_distance_across_A": 3.23, "interface_dipole_eV": 0.78, "alignment": "straddling (type I), with the lower conduction edge in CrGeTe₃ and the higher valence edge in CrGeTe₃"}, "standard_errors": {}, "definitions": {"valence_offset_eV": "The film's valence edge less the substrate's.", "conduction_offset_eV": "The film's conduction edge less the substrate's.", "work_of_separation_J_per_m2": "The energy to part the interface into two relaxed slabs, with the film still strained.", "shortest_distance_across_A": "The shortest distance between an atom of the substrate and one of the film.", "interface_dipole_eV": "How far joining raises the film's levels against the substrate's, from where a common vacuum level puts them."}, "search": ["the learned potential PET-MAD, with D3's dispersion, relaxed 32 placings, and has a work of separation of 0.33 J/m² for this one", "CrGeTe₃ ends, before relaxing and in one cell of its face, in Te₃, Ge at 0.5 Å, Cr₂ at 1.7 Å, Ge at 2.9 Å", "CdS ends, before relaxing and in one cell of its face, in CdS, CdS at 1.2 Å", "the potential has no spin, and was given Al in place of Cr", "in the search, magnetic CrGeTe₃ kept its bulk's structure throughout"], "other_endings": [], "bonding": "shortest distance across 3.23 Å (Cd–Te, the film's atom first); contacts within 1.17 times their covalent radii and 0.7 Å of both atoms' shortest: Cd–Te 3.7 per nm² at 3.23–3.25 Å", "magnetism": ["bulk CrGeTe₃ is ferromagnetic, with 3.3 µB on Cr and 3.0 µB for each formula unit, which came lowest from 8 collinear starts in VASP's r²SCAN before it was relaxed, though another nearly ties with it; longer and non-collinear orders weren't tried, and the real crystal's may differ", "in our DFT code's spheres, which differ from VASP's, its magnetic atoms nearest the interface have 3.2 µB on Cr, against 3.2 µB on Cr at the bare face; inside the slab they have 3.2 µB on Cr", "CrGeTe₃'s spin–orbit shifts are for one arbitrary direction of its spins", "with spins started as in the bulk, the joined cell has 48.0 µB, and its parts 48.0"], "moments_of_the_structures_atoms_bohr_magnetons": [-0.09, -0.09, -0.09, 0.03, 3.2, 3.19, 0.03, -0.09, -0.09, -0.09, -0.09, -0.09, -0.09, 0.03, 3.2, 3.2, 0.03, -0.09, -0.09, -0.09, -0.09, -0.09, -0.09, 0.03, 3.2, 3.2, 0.03, -0.09, -0.09, -0.09, -0.09, -0.1, -0.08, 0.03, 3.19, 3.2, 0.03, -0.08, -0.1, -0.1, -0.09, -0.09, -0.09, 0.03, 3.2, 3.19, 0.03, -0.09, -0.09, -0.09, -0.09, -0.09, -0.09, 0.03, 3.2, 3.2, 0.03, -0.09, -0.09, -0.09, -0.09, -0.09, -0.09, 0.03, 3.2, 3.2, 0.03, -0.09, -0.09, -0.09, -0.1, -0.09, -0.1, 0.03, 3.2, 3.19, 0.04, -0.1, -0.08, -0.08, 0.0, -0.0, 0.0, -0.0, 0.0, -0.0, 0.0, -0.0, 0.0, -0.0, 0.0, -0.0, -0.0, -0.0, 0.0, -0.0, -0.0, -0.0, -0.0, -0.0, -0.0, -0.0, -0.0, -0.02, 0.0, -0.0, 0.0, -0.0, 0.0, -0.0, 0.0, -0.0, 0.0, -0.0, 0.0, -0.0, -0.0, -0.0, -0.0, -0.0, -0.0, -0.0, -0.0, -0.0, -0.0, -0.0, -0.0, -0.02, 0.0, -0.0, 0.0, -0.0, 0.0, -0.0, 0.0, -0.0, 0.0, -0.0, 0.0, -0.0, -0.0, -0.0, -0.0, -0.0, -0.0, -0.0, -0.0, -0.0, -0.0, -0.0, -0.0, -0.02], "structure": {"cell_A": [[6.875, 0.0, 0.0], [0.0, 11.908, 0.0], [0.0, 0.0, 60.48]], "symbols": "Te Te Te Ge Cr Cr Ge Te Te Te Te Te Te Ge Cr Cr Ge Te Te Te Te Te Te Ge Cr Cr Ge Te Te Te Te Te Te Ge Cr Cr Ge Te Te Te Te Te Te Ge Cr Cr Ge Te Te Te Te Te Te Ge Cr Cr Ge Te Te Te Te Te Te Ge Cr Cr Ge Te Te Te Te Te Te Ge Cr Cr Ge Te Te Te Cd S Cd S Cd S Cd S Cd S Cd S Cd S Cd S Cd S Cd S Cd S Cd S Cd S Cd S Cd S Cd S Cd S Cd S Cd S Cd S Cd S Cd S Cd S Cd S Cd S Cd S Cd S Cd S Cd S Cd S Cd S Cd S Cd S Cd S Cd S Cd S", "substrate_atoms": 80, "positions_from_the_learned_potential_A": [[2.15, 0.2, 6.8], [5.62, 1.76, 6.8], [2.54, 3.99, 6.8], [6.88, 3.97, 7.33], [3.44, 1.98, 8.5], [6.88, 0.0, 8.54], [6.88, 3.97, 9.71], [1.29, 1.78, 10.25], [4.69, 0.22, 10.25], [4.34, 3.95, 10.25], [2.15, 4.17, 13.73], [5.62, 5.73, 13.73], [5.97, 2.0, 13.73], [3.44, 1.98, 14.26], [3.44, 5.95, 15.43], [6.88, 3.97, 15.47], [3.44, 1.98, 16.64], [1.29, 5.75, 17.18], [4.69, 4.19, 17.18], [0.9, 1.96, 17.18], [5.59, 2.19, 20.66], [2.19, 3.75, 20.66], [2.54, 0.02, 20.66], [3.44, 5.95, 21.19], [0.0, 3.97, 22.36], [3.44, 1.98, 22.41], [3.44, 5.95, 23.58], [4.72, 3.77, 24.11], [1.25, 2.21, 24.11], [0.9, 5.93, 24.11], [2.15, 0.2, 27.59], [5.62, 1.76, 27.59], [2.54, 3.99, 27.59], [6.88, 3.97, 28.12], [3.44, 1.98, 29.29], [6.88, 0.0, 29.34], [6.88, 3.97, 30.51], [1.29, 1.78, 31.04], [4.69, 0.22, 31.04], [4.34, 3.95, 31.04], [5.59, 6.16, 6.8], [2.19, 7.72, 6.8], [5.97, 9.94, 6.8], [3.44, 9.92, 7.33], [0.0, 7.94, 8.5], [3.44, 5.95, 8.54], [3.44, 9.92, 9.71], [4.72, 7.74, 10.25], [1.25, 6.18, 10.25], [0.9, 9.9, 10.25], [5.59, 10.12, 13.73], [2.19, 11.69, 13.73], [2.54, 7.96, 13.73], [6.88, 7.94, 14.26], [0.0, 11.91, 15.43], [3.44, 9.92, 15.47], [6.88, 7.94, 16.64], [4.72, 11.71, 17.18], [1.25, 10.15, 17.18], [4.34, 7.92, 17.18], [2.15, 8.14, 20.66], [5.62, 9.7, 20.66], [5.97, 5.97, 20.66], [6.88, 11.91, 21.19], [3.44, 9.92, 22.36], [6.88, 7.94, 22.41], [6.88, 11.91, 23.58], [1.29, 9.72, 24.11], [4.69, 8.16, 24.11], [4.34, 11.89, 24.11], [5.59, 6.16, 27.59], [2.19, 7.72, 27.59], [5.97, 9.94, 27.59], [3.44, 9.92, 28.12], [0.0, 7.94, 29.29], [3.44, 5.95, 29.34], [3.44, 9.92, 30.51], [4.72, 7.74, 31.04], [1.25, 6.18, 31.04], [0.9, 9.9, 31.04], [4.04, 9.92, 52.88], [1.79, 9.92, 53.68], [1.08, 7.93, 52.35], [5.37, 7.94, 52.17], [4.5, 11.9, 49.77], [1.97, 11.9, 49.92], [1.13, 9.92, 48.59], [5.46, 9.92, 48.56], [4.57, 9.91, 46.19], [2.02, 9.92, 46.22], [1.13, 7.93, 44.93], [5.46, 7.94, 44.9], [4.57, 11.9, 42.54], [2.02, 0.0, 42.56], [1.13, 9.92, 41.28], [5.46, 9.92, 41.25], [4.57, 9.91, 38.88], [2.02, 9.92, 38.91], [1.11, 7.94, 37.64], [5.45, 7.93, 37.6], [4.57, 0.01, 35.22], [1.98, 11.88, 35.24], [0.74, 9.92, 34.32], [5.23, 9.92, 33.9], [4.04, 1.98, 52.88], [1.79, 1.98, 53.68], [1.08, 11.9, 52.35], [5.37, 11.91, 52.17], [4.5, 3.96, 49.77], [1.97, 3.96, 49.92], [1.13, 1.98, 48.59], [5.46, 1.98, 48.56], [4.57, 1.97, 46.19], [2.02, 1.99, 46.22], [1.13, 11.9, 44.93], [5.46, 11.91, 44.9], [4.57, 3.96, 42.54], [2.02, 3.97, 42.56], [1.13, 1.98, 41.28], [5.46, 1.98, 41.25], [4.57, 1.97, 38.88], [2.02, 1.99, 38.91], [1.11, 11.91, 37.64], [5.45, 11.9, 37.61], [4.6, 3.97, 35.26], [2.01, 3.97, 35.22], [0.83, 1.97, 34.29], [5.31, 2.0, 33.93], [4.04, 5.95, 52.88], [1.79, 5.95, 53.68], [1.08, 3.97, 52.35], [5.37, 3.97, 52.17], [4.5, 7.93, 49.77], [1.97, 7.93, 49.92], [1.13, 5.95, 48.59], [5.46, 5.95, 48.56], [4.57, 5.94, 46.19], [2.02, 5.95, 46.22], [1.13, 3.96, 44.93], [5.46, 3.97, 44.9], [4.57, 7.93, 42.54], [2.02, 7.94, 42.56], [1.13, 5.95, 41.28], [5.46, 5.95, 41.25], [4.57, 5.94, 38.88], [2.02, 5.95, 38.91], [1.14, 3.97, 37.62], [5.47, 3.96, 37.63], [4.57, 7.92, 35.21], [1.98, 7.95, 35.24], [0.82, 5.96, 34.3], [5.3, 5.93, 33.92]], "relaxed_positions_A": [[2.15, 0.2, 6.8], [5.62, 1.76, 6.8], [2.54, 3.99, 6.8], [6.88, 3.97, 7.33], [3.44, 1.98, 8.5], [6.88, 0.0, 8.54], [6.88, 3.97, 9.71], [1.29, 1.78, 10.25], [4.69, 0.22, 10.25], [4.34, 3.95, 10.25], [2.15, 4.17, 13.73], [5.62, 5.73, 13.73], [5.97, 2.0, 13.73], [3.44, 1.98, 14.26], [3.44, 5.95, 15.43], [6.88, 3.97, 15.47], [3.44, 1.98, 16.64], [1.29, 5.75, 17.18], [4.69, 4.19, 17.18], [0.9, 1.96, 17.18], [5.59, 2.19, 20.66], [2.19, 3.75, 20.66], [2.54, 0.02, 20.66], [3.44, 5.95, 21.19], [0.0, 3.97, 22.36], [3.44, 1.98, 22.41], [3.44, 5.95, 23.58], [4.72, 3.77, 24.11], [1.25, 2.21, 24.11], [0.9, 5.93, 24.11], [2.14, 0.22, 27.58], [5.62, 1.77, 27.61], [2.53, 3.98, 27.58], [6.88, 3.97, 28.14], [3.44, 1.99, 29.3], [6.87, -0.0, 29.35], [6.84, 3.97, 30.53], [1.29, 1.8, 31.07], [4.68, 0.22, 31.03], [4.3, 3.96, 31.03], [5.59, 6.16, 6.8], [2.19, 7.72, 6.8], [5.97, 9.94, 6.8], [3.44, 9.92, 7.33], [0.0, 7.94, 8.5], [3.44, 5.95, 8.54], [3.44, 9.92, 9.71], [4.72, 7.74, 10.25], [1.25, 6.18, 10.25], [0.9, 9.9, 10.25], [5.59, 10.12, 13.73], [2.19, 11.69, 13.73], [2.54, 7.96, 13.73], [6.88, 7.94, 14.26], [0.0, 11.91, 15.43], [3.44, 9.92, 15.47], [6.88, 7.94, 16.64], [4.72, 11.71, 17.18], [1.25, 10.15, 17.18], [4.34, 7.92, 17.18], [2.15, 8.14, 20.66], [5.62, 9.7, 20.66], [5.97, 5.97, 20.66], [6.88, 11.91, 21.19], [3.44, 9.92, 22.36], [6.88, 7.94, 22.41], [6.88, 11.91, 23.58], [1.29, 9.72, 24.11], [4.69, 8.16, 24.11], [4.34, 11.89, 24.11], [5.61, 6.16, 27.61], [2.17, 7.71, 27.59], [5.98, 9.94, 27.62], [3.42, 9.92, 28.09], [-0.01, 7.94, 29.33], [3.45, 5.95, 29.32], [3.47, 9.92, 30.46], [4.69, 7.73, 31.03], [1.28, 6.15, 31.07], [0.95, 9.92, 31.06], [4.04, 9.92, 52.87], [1.79, 9.92, 53.68], [1.08, 7.93, 52.35], [5.37, 7.94, 52.17], [4.5, 11.9, 49.77], [1.97, 11.9, 49.91], [1.13, 9.92, 48.59], [5.46, 9.92, 48.56], [4.57, 9.91, 46.19], [2.02, 9.92, 46.22], [1.13, 7.93, 44.93], [5.46, 7.94, 44.9], [4.57, 11.9, 42.53], [2.02, 0.0, 42.56], [1.13, 9.92, 41.28], [5.46, 9.92, 41.25], [4.57, 9.91, 38.88], [2.02, 9.92, 38.91], [1.11, 7.94, 37.64], [5.45, 7.93, 37.6], [4.57, 0.01, 35.21], [1.98, 11.88, 35.24], [0.75, 9.92, 34.28], [5.23, 9.92, 33.87], [4.04, 1.98, 52.87], [1.79, 1.98, 53.68], [1.08, 11.9, 52.35], [5.37, 11.91, 52.17], [4.5, 3.96, 49.77], [1.97, 3.96, 49.91], [1.13, 1.98, 48.59], [5.46, 1.98, 48.56], [4.57, 1.97, 46.19], [2.02, 1.98, 46.22], [1.13, 11.9, 44.93], [5.46, 11.9, 44.9], [4.57, 3.96, 42.53], [2.02, 3.97, 42.56], [1.13, 1.98, 41.28], [5.46, 1.98, 41.25], [4.57, 1.97, 38.88], [2.02, 1.98, 38.91], [1.11, 11.91, 37.64], [5.45, 11.9, 37.6], [4.59, 3.97, 35.25], [2.01, 3.97, 35.22], [0.84, 1.97, 34.28], [5.31, 2.0, 33.91], [4.04, 5.95, 52.87], [1.79, 5.95, 53.68], [1.08, 3.96, 52.35], [5.37, 3.97, 52.17], [4.5, 7.93, 49.77], [1.97, 7.93, 49.91], [1.13, 5.95, 48.59], [5.46, 5.95, 48.56], [4.57, 5.94, 46.19], [2.02, 5.95, 46.22], [1.13, 3.96, 44.93], [5.46, 3.97, 44.9], [4.57, 7.93, 42.53], [2.02, 7.94, 42.56], [1.13, 5.95, 41.28], [5.46, 5.95, 41.25], [4.57, 5.94, 38.88], [2.02, 5.95, 38.91], [1.13, 3.97, 37.62], [5.47, 3.96, 37.62], [4.56, 7.92, 35.21], [1.98, 7.96, 35.24], [0.83, 5.97, 34.29], [5.31, 5.93, 33.91]], "largest_force_eV_per_A": 0.037}, "notes_on_the_results": {"warnings": ["The comparison with measurements had no search of the whole zone, and took every spin–orbit shift from r²SCAN, so it doesn't test how the edges of CrGeTe₃ are found here."]}, "run_times": ["structure search with the learned potential PET-MAD and D3 (152 atoms): 162 s on 16 vCPUs (Intel Xeon).", "r²SCAN+rVV10 potentials and edges of a bulk crystal in our DFT code, 2 runs (4 to 10 atoms): 5 to 16 s each on 16 vCPUs (AMD EPYC, Intel Xeon).", "HSE06 band edges of a bulk crystal in our DFT code, 2 runs (4 to 10 atoms): 23 to 57 s each on 16 vCPUs (Intel Xeon).", "r²SCAN+rVV10 relaxation of a slab in our DFT code, 3 runs (72 to 152 atoms): 51 to 899 s each on 16 vCPUs (AMD EPYC, Intel Xeon).", "r²SCAN+rVV10 single point of a slab in our DFT code (152 atoms): 263 s on 60 vCPUs (AMD EPYC).", "r²SCAN+rVV10 single point of a slab in our DFT code, 2 runs (72 to 80 atoms): 51 to 63 s each on 16 vCPUs (AMD EPYC, Intel Xeon).", "HSE06 band edges of CrGeTe₃, at listed points and over the zone, in our DFT code (10 atoms): 70 s on 16 vCPUs (AMD EPYC).", "HSE06 band edges of CrGeTe₃ over the zone, without and with spin–orbit coupling, each started from r²SCAN, in our DFT code (10 atoms): 4,321 s on 16 vCPUs (Intel Xeon).", "HSE06 band edges of CdS, at listed points and over the zone, in our DFT code (4 atoms): 12 s on 16 vCPUs (AMD EPYC)."]}